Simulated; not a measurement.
{"formula": "AgAuI6", "space_group": "P-1", "property": "orbital make-up of the electronic states", "method": {"name": "r²SCAN+rVV10, with Löwdin's projections of the states", "program": "our DFT code", "known_error": "In our tests on 61 crystals, our DFT code and VASP agreed within 0.05 eV on a centre and 1 point on a share nine times in ten, but another choice of orbitals often changes a share by 10 to 60% of itself, and typically moves a centre by 0.1 eV, or by 0.3 for an early metal's d and 0.7 for a metal's p."}, "notes": ["Our DFT code projects the states on free atoms' orbitals, made orthogonal by Löwdin's method, and our own script averages over energy, so counts and shares are approximate.", "A shell's centre is the mean energy of the middle 80% of its filled states, over all its element's atoms, and its marks are the means around their 10% and 90% points. Its count includes its share of the bonds, so a formally empty shell has one too.", "Energies are from the valence-band top, and states are counted down to −12 eV, or −17 for I 5p. A shell may have gaps between its marks, so its centre is a mean and needn't be a level. Weight in a distant band can pull a mark far out, and the centre too.", "The shares of the highest filled and the lowest empty state are means over any states that are degenerate with them. Those within 0.3 eV can differ, since a flatter band nearby can outweigh that state.", "The rest of the states lies in shells that aren't named, such as most elements' outer s, or in no orbital, as between the atoms. Most metals' empty p shells aren't projected on, so their neighbours' counts and shares take in part of that weight.", "These states are calculated without spin–orbit coupling, which would split Au 5d and I 5p.", "The remaining notes are on the crystal's structure and ground state.", "r²SCAN+rVV10 puts Cu's and Ag's filled d levels too high, so such a compound's gap is typically 1 to 2 eV too narrow, and can close."], "values": {"filled_shells": {"Ag 4d": {"electrons_per_atom": 9.9, "centre_eV": -2.86, "lower_mark_eV": -3.7, "upper_mark_eV": -1.4}, "Au 5d": {"electrons_per_atom": 9.4, "centre_eV": -4.58, "lower_mark_eV": -5.8, "upper_mark_eV": -2.7}, "I 5p": {"electrons_per_atom": 5.1, "centre_eV": -2.41, "lower_mark_eV": -4.9, "upper_mark_eV": -0.7}}, "shares_within_0.3_eV_of_the_valence_band_top_percent": {"I 5p": 79, "Ag 4d": 20, "the rest": 1}, "shares_within_0.3_eV_of_the_conduction_band_bottom_percent": {"I 5p": 78, "Au 5d": 19, "the rest": 3}, "shares_of_the_highest_filled_state_percent": {"I 5p": 79, "Ag 4d": 19, "Au 5d": 1, "the rest": 1}, "shares_of_the_lowest_empty_state_percent": {"I 5p": 77, "Au 5d": 19, "the rest": 4}}, "structure": {"cell": {"a": 4.405, "b": 7.37, "c": 10.091, "alpha": 91.3, "beta": 98.68, "gamma": 93.09}, "sites": [["Ag", "1a", 0, 0, 0], ["Au", "1e", 0.5, 0.5, 0], ["I", "2i", 0.0625, 0.3296, 0.8216], ["I", "2i", 0.3957, 0.1214, 0.587], ["I", "2i", 0.4712, 0.79, 0.8459]], "relaxed_in": "r²SCAN+rVV10", "starting_structure": "a guess, made by putting other elements into another crystal's structure, and relaxing or resizing it with learned potentials"}, "ground_state": {"method": "r²SCAN+rVV10", "program": "our DFT code", "energy_above_hull_meV_per_atom": 36, "magnetic_order": "none"}, "repeats": [{"of": "the analysis of the shells", "report": ["Our own script projected VASP's r²SCAN+rVV10 states of our DFT code's structure on free atoms' orbitals, made orthogonal by Löwdin's method, so counts and shares are approximate.", "Filled states per atom, of the shells that this analysis covers, with their centre, and in brackets their mean energies around the 10% and the 90% mark: Ag 4d, 9.9 electrons at −2.86 eV (−3.67 to −1.43); Au 5d, 9.4 electrons at −4.61 eV (−5.78 to −2.71); I 5p, 5.1 electrons at −2.40 eV (−4.91 to −0.72).", "Energies are from the valence-band top, and states are counted down to −12 eV, or −17 for I 5p. A shell may have gaps between its marks, and a little weight in a distant band can pull either one far out."]}, {"of": "the analysis of the band edges", "report": ["Our own script projected VASP's r²SCAN+rVV10 states of our DFT code's structure on free atoms' orbitals, made orthogonal by Löwdin's method, so counts and shares are approximate.", "States within 0.3 eV of the valence-band top: 78% I 5p and 20% Ag 4d. The highest filled state itself is 79% I 5p, 19% Ag 4d and 1% Au 5d.", "States within 0.3 eV of the conduction-band bottom: 78% I 5p, 18% Au 5d and 3% in other orbitals. The lowest empty state itself is 77% I 5p, 19% Au 5d and 4% in other orbitals.", "The analysis covers only Ag 4d, Au 5d and I 5p, so any other shell, such as the s of Ag and Au, counts among the other orbitals, however large its part."]}], "run_times": {"this_property": ["Our DFT code, r²SCAN+rVV10 single point with density of states (8 atoms, 84 k-points, 624-point k-mesh for the density of states): 25 s on 16 vCPUs (AMD EPYC)."]}}